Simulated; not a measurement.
{"formula": "BaCuO2Br", "space_group": "Cmcm", "property": "magnetic ground state among collinear orders", "method": {"name": "r²SCAN", "program": "dft", "known_error": "On insulators without a U in our tests, it told rightly whether a magnet has a net moment or is an antiferromagnet in 124 of 135, missed measured ordered moments by 0.4 μB on average, and gave an order to 9 of 22 that really have none. Its competing phases and elements may have used any of our builds. Put on one zero, their energies agreed within 0.13 meV per atom in nine of ten, but about one magnetic run in fifty ended in another state."}, "notes": ["In our tests on oxides and fluorides of Cu or Ag that is beyond divalent, the gap in r²SCAN was typically 45 to 65% narrower than HSE06's, which may itself be too wide."], "structure": {"cell": {"a": 5.785, "b": 14.116, "c": 5.366}, "sites": [["Ba", "4c", 0, 0.1216, 0.25], ["Cu", "4c", 0, 0.4953, 0.25], ["O", "8e", 0.2874, 0, 0], ["Br", "4c", 0, 0.7415, 0.25]], "relaxed_in": "r²SCAN", "starting_structure": "a guess, made by putting other elements into another crystal's structure, and relaxing or resizing it with learned potentials"}, "values": {"magnetic_order": "none", "kind_of_order_is_decided_in_this_method": true, "net_moment_μB_per_formula_unit": 0.0}, "ground_state": {"method": "r²SCAN", "program": "dft", "energy_above_hull_meV_per_atom": 0}, "notes_on_the_results": {"notes": ["No lower state came from starting with parallel or opposed spins."]}}